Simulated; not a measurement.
{"series": "Local modes of B_C–H_i(0) across hosts", "what_changes": "the host", "about": "These values are gathered from the members' own records, and the series may have further members that aren't given here. A pair of members is compared in the methods that have both. The methods disagree on it if two put it in opposite orders, each by more than any stated margin, and it's otherwise too close to tell if one is within that margin. Signs are counted likewise. A percentage is null where the mean size is within the margin. Agreement between methods doesn't show that they're right.", "quantities": [{"quantity": "the harmonic wavenumber of the highest local vibrational mode of the defect's light atoms and their neighbours, in cm⁻¹", "methods_and_checks": ["Plane-wave PAW DFT in VASP, by finite displacements, in cells of 64 to 224 sites. Each method relaxes the defect itself, on one fixed lattice. A mode counts as local only outside the host's phonon bands, so a defect with none may still vibrate faster than one whose mode lies in a gap between them. Another method's value is for the mode that is highest in r²SCAN, though it may not be that method's own highest. It's r²SCAN's value times their ratio, which may be from a smaller cell or fewer k-points. A small v is a vacancy. For modes of H, r²SCAN passed a check against 43 measured lines, mostly stretches, in Si, Ge, III–V and II–VI compounds and oxides. Taking the anharmonic fundamental where one is given, it was 3.3% off on average and 12% at worst, and its changes between defects in one host were 15% off, with the right sign in all 61 that were over 3%. Ten of those stretches have only a harmonic value, which was 5% too high on average. With the same anharmonic shifts, HSE06 was about 4% off (mostly too high), PBEsol 6% (mostly too low) and RPBE 3%."], "members": [{"member": "3C-SiC", "note": "In r²SCAN it lies 168% above the host's phonon bands. The light atom with the largest share is H (92%), which is nearest to B at 1.18 Å and Si at 1.69 Å.", "r²SCAN": 2584.0, "HSE06": 2594.0, "PBEsol": 2461.0, "RPBE": 2496.0}, {"member": "4H-SiC", "note": "In r²SCAN it lies 170% above the host's phonon bands. The light atom with the largest share is H (92%), which is nearest to B at 1.18 Å and Si at 1.69 Å.", "r²SCAN": 2582.0, "HSE06": 2597.0, "PBEsol": 2433.0, "RPBE": 2492.0}, {"member": "diamond", "note": "In r²SCAN it lies 107% above the host's phonon bands. The light atom with the largest share is H (94%), which is nearest to C at 1.13 Å and B at 1.19 Å.", "r²SCAN": 2799.0, "HSE06": 2775.0, "PBEsol": 2580.0, "RPBE": 2628.0}], "agreement": {"margin": 10.0, "all methods": {"on_each_member's_sign": {"agree": 3, "disagree": 0}, "on_each_pair's_order": {"agree": 2, "disagree": 0, "too_close_to_tell": 1}}, "HSE06 against r²SCAN": {"on_each_member's_sign": {"agree": 3, "disagree": 0}, "on_each_pair's_order": {"agree": 2, "disagree": 0, "too_close_to_tell": 1}, "mean_difference": 0.333, "mean_absolute_difference_as_percent_of_the_mean_size": 0.6, "mean_absolute_difference_in_changes_between_members_as_percent_of_their_mean_size": 18.0}, "PBEsol against r²SCAN": {"on_each_member's_sign": {"agree": 3, "disagree": 0}, "on_each_pair's_order": {"agree": 2, "disagree": 0, "too_close_to_tell": 1}, "mean_difference": -164.0, "mean_absolute_difference_as_percent_of_the_mean_size": 6.2, "mean_absolute_difference_in_changes_between_members_as_percent_of_their_mean_size": 44.2}, "RPBE against r²SCAN": {"on_each_member's_sign": {"agree": 3, "disagree": 0}, "on_each_pair's_order": {"agree": 2, "disagree": 0, "too_close_to_tell": 1}, "mean_difference": -116.0, "mean_absolute_difference_as_percent_of_the_mean_size": 4.4, "mean_absolute_difference_in_changes_between_members_as_percent_of_their_mean_size": 38.2}}}]}